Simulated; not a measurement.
{"material": "Cmcm CaPtO₃(010) on Pnma LaScO₃(111)", "family": "junctions of semiconductors and insulators", "design": {"substrate": "LaScO3", "film": "CaPtO3", "fit": 1}, "method": "One abrupt interface between two stoichiometric slabs in vacuum, at 0 K, with the film strained to the substrate. Indices are on the axes of each space group's standard setting. Each crystal was relaxed beforehand in r²SCAN+rVV10 in VASP. The learned potential PET-MAD ranked its faces and endings, and with D3 chose the arrangement, and but for magnetic metals and some other magnets set the film's thinning and inner displacements and each slab's far face, which DFT holds as they are. r²SCAN+rVV10 in our DFT code (PAW, 480 eV, dipole correction) relaxed up to 6 Å on each side of the interface, and the same atoms of each slab alone, for up to three pairs of endings. The values are those of the pair with the highest work of separation less the cost of its two cuts, which is the potential's less what the bare slabs gain in DFT. That pair's bare film is then compared, by its shape, with a table, made once beforehand, of the substrates that this library's calculations relaxed for the same cut of its face. Here the most like of them lies clearly above the lowest in a cell that tiles this one, of those with no more paired anions. So the film is also started from that lowest slab, strained to fit, and relaxed and run in the same way as the search's. It ends 0.27 J/m² lower, so the work of separation, the film's bare levels and the dipole are that film's. The field that carries the film's band edges to the interface in the joined cell is still fitted with the search's own film. Band edges are those of the unstrained bulk crystals in HSE06, plus any spin–orbit shift, lined up by the atoms' potentials in each slab's middle, and followed to the interface along any field there. The spin–orbit shifts of LaScO₃ and CaPtO₃ are from r²SCAN in VASP.", "check_against_measurements": {"summary": "The valence offsets were compared with published measurements on 103 pairs, whatever face was measured, and the conduction offsets on 40, many of them derived from measured gaps. They were 0.91 and 0.93 eV off (root mean square). Half of the valence offsets were within 0.38 eV, but 19 missed by over 1 eV, and the worst by 3.9 eV. Sorted afterwards, those with a face that is said to be made neutral by a partly filled plane, or with a warning of a field, did no better than predicting no change, and those with a gap of over 6 eV were about 1.2 eV off. The work and the dipole are unchecked. About a fifth of the library was added after this comparison: most of its magnets, ordered alloys and semimetals, every crystal of over 24 atoms, and those with Pr, Nd or a noble gas.", "properties": {"valence offset": {"bar": "missed, with a mean error in a change of 0.92 eV, against a bar of 0.35 and 1.76 for predicting no change", "least_change_taken_as_resolved": "0.95 eV"}, "conduction offset": {"bar": "missed, with a mean error in a change of 0.70 eV, against a bar of 0.35 and 1.42 for predicting no change", "least_change_taken_as_resolved": "0.95 eV"}}}, "known_limit": "Our DFT code often warns that a k-mesh, which is shifted off Γ, lacks the crystal's symmetry. For 107 bulk crystals with that warning, the HSE06 gaps were within 0.1 eV of VASP's. Its effect on the slabs is untested.", "warnings": ["Nothing tests how far the two crystals would react in time, or whether this interface could be grown. Other faces, endings or oxygen contents can give very different values."], "caution": "Some of these results are doubtful; see the notes after them.", "substrate": {"formula": "LaScO3", "space_group": "Pnma", "lattice_lengths_A": [5.786, 8.083, 5.672], "face": "(111)", "cells_in_the_ending": 1, "outer_planes_before_relaxing": "La, O at 0.4 Å, Sc₂O₂ at 0.9 Å, O₂ at 1.2 Å (the cut goes through a plane of La₂O, and leaves it partly filled, with La)", "on_the_relaxed_bare_face": "each element's outermost atom lies at a depth of 0.0 Å for La, 0.2 Å for O and 0.7 Å for Sc", "hse06_gap_eV": 5.84, "r2scan_rvv10_gap_without_spin_orbit_coupling_eV": 4.51, "spin_orbit_coupling_included": true, "bare_ionisation_energy_eV": 5.6, "bare_electron_affinity_eV": -0.24}, "film": {"formula": "CaPtO3", "space_group": "Cmcm", "lattice_lengths_A": [3.142, 9.849, 7.357], "face": "(010)", "cells_in_the_ending": 1, "outer_planes_before_relaxing": "Ca, O₂ at 1.2 Å, O at 1.7 Å, Pt₂ at 2.5 Å (the cut goes through a plane of Ca₂, and leaves it partly filled, with Ca)", "on_the_relaxed_bare_face": "each element's outermost atom lies at a depth of 0.0 Å for Ca, 0.7 Å for O and 2.0 Å for Pt", "note": "The lattice lengths are the unstrained crystal's, and the bare levels the strained film's.", "hse06_gap_eV": 3.1, "r2scan_rvv10_gap_without_spin_orbit_coupling_eV": 1.64, "spin_orbit_coupling_included": true, "bare_ionisation_energy_eV": 2.9, "bare_electron_affinity_eV": -0.19}, "fit": "3 cells of CaPtO₃(010) on 1 of LaScO₃(111), with [10-1] along [10-1], in 73.3 Å² and 250 atoms; the film is strained by +4.8% and +0.8% in the plane and −2.4% along its normal", "values": {"valence_offset_eV": 1.16, "conduction_offset_eV": -1.59, "work_of_separation_J_per_m2": 1.81, "shortest_distance_across_A": 2.18, "interface_dipole_eV": -1.54, "alignment": "straddling (type I), with the lower conduction edge in CaPtO₃ and the higher valence edge in CaPtO₃"}, "standard_errors": {"valence_offset_eV": 0.03, "conduction_offset_eV": 0.03, "work_of_separation_J_per_m2": 0.03, "shortest_distance_across_A": 0.01, "interface_dipole_eV": 0.07}, "definitions": {"valence_offset_eV": "The film's valence edge less the substrate's.", "conduction_offset_eV": "The film's conduction edge less the substrate's.", "work_of_separation_J_per_m2": "The energy to part the interface into two relaxed slabs, with the film still strained.", "shortest_distance_across_A": "The shortest distance between an atom of the substrate and one of the film.", "interface_dipole_eV": "How far joining raises the film's levels against the substrate's, from where a common vacuum level puts them.", "standard_errors": "Rough allowances for tied endings or joined cells, a field in a slab, charge in r²SCAN's bands or a semimetal's gap on the k-mesh. They aren't statistical, and leave out the method's own error."}, "search": ["the learned potential PET-MAD, with D3's dispersion, relaxed 64 placings of 6 pairs of endings, and has a work of separation of 2.28 J/m² for this one, against its own bare slabs", "LaScO₃ ends, before relaxing and in one cell of its face, in La, O at 0.4 Å, Sc₂O₂ at 0.9 Å, O₂ at 1.2 Å (the cut goes through a plane of La₂O, and leaves it partly filled, with La)", "CaPtO₃ ends, before relaxing and in one cell of its face, in Ca, O₂ at 1.2 Å, O at 1.7 Å, Pt₂ at 2.5 Å (the cut goes through a plane of Ca₂, and leaves it partly filled, with Ca)"], "other_endings": ["with LaScO₃ ending in LaO₂, Sc₂O at 0.6 Å, O₂ at 1.0 Å, La₂O at 1.4 Å (the cut goes through a plane of La₂O₂, and leaves it partly filled, with LaO₂), the search's own cells rank 0.06 J/m² behind in the same DFT, and that pair was taken no further", "with CaPtO₃ ending in Ca, O₂ at 1.2 Å, O at 1.6 Å, Pt₂ at 2.5 Å (the cut goes through a plane of Ca₂, and leaves it partly filled, with Ca), the search's own cells rank 0.25 J/m² behind in the same DFT, and that pair was taken no further", "another pair of endings ties with the first, in this ranking or in the potential's alone, so its values could have come first"], "bonding": "shortest distance across 2.18 Å (Ca–O, the film's atom first); contacts within 1.17 times their covalent radii and 0.7 Å of both atoms' shortest: Ca–O 8.2 per nm² at 2.18–2.46 Å, O–La 5.5 per nm² at 2.43–2.78 Å, O–Sc 1.4 per nm² at 2.66 Å, Ca–Sc 1.4 per nm² at 2.75 Å, Pt–La 1.4 per nm² at 3.11 Å", "structure": {"cell_A": [[8.103, 0.0, 0.0], [3.971, 9.041, 0.0], [0.0, 0.0, 56.0]], "symbols": "La O O O Sc Sc O O O La La O O O Sc Sc O O O La La O O O Sc Sc O O O La La O O O Sc Sc O O O La La O O O Sc Sc O O O La La O O O Sc Sc O O O La La O O O Sc Sc O O O La La O O O Sc Sc O O O La La O O O Sc Sc O O O La La O O O Sc Sc O O O La Ca O O O Pt Pt O O O Ca Ca O O O Pt Pt O O O Ca Ca O O O Pt Pt O O O Ca Ca O O O Pt Pt O O O Ca Ca O O O Pt Pt O O O Ca Ca O O O Pt Pt O O O Ca Ca O O O Pt Pt O O O Ca Ca O O O Pt Pt O O O Ca Ca O O O Pt Pt O O O Ca Ca O O O Pt Pt O O O Ca Ca O O O Pt Pt O O O Ca Ca O O O Pt Pt O O O Ca Ca O O O Pt Pt O O O Ca Ca O O O Pt Pt O O O Ca Ca O O O Pt Pt O O O Ca", "substrate_atoms": 100, "positions_from_the_learned_potential_A": [[6.02, 2.85, 7.18], [5.69, 8.61, 7.32], [3.31, 7.05, 7.51], [4.35, 4.23, 7.62], [11.84, 9.01, 7.77], [3.58, 0.12, 7.87], [7.34, 4.81, 7.82], [7.89, 2.0, 8.16], [5.61, 0.42, 7.54], [5.47, 6.3, 8.28], [9.57, 6.28, 8.47], [3.36, 1.61, 9.07], [7.59, 7.66, 9.15], [9.83, 4.22, 9.52], [3.7, 3.62, 9.45], [7.87, 3.61, 9.48], [5.79, 3.09, 9.69], [3.89, 8.67, 9.74], [4.27, 5.56, 10.18], [5.99, 0.92, 10.52], [1.82, 0.84, 10.68], [9.81, 6.99, 10.76], [7.54, 5.2, 10.87], [8.19, 2.35, 11.13], [7.8, 7.23, 11.27], [3.71, 7.24, 11.29], [3.43, 3.12, 11.52], [4.08, 0.24, 11.73], [5.77, 7.54, 11.75], [9.74, 4.64, 12.02], [5.58, 4.58, 12.05], [11.3, 8.94, 12.43], [3.4, 5.97, 12.91], [5.83, 2.38, 12.96], [7.86, 1.83, 13.1], [3.81, 1.83, 13.1], [1.79, 1.28, 13.24], [8.19, 6.73, 13.29], [8.39, 3.76, 13.76], [6.02, 8.1, 14.12], [9.98, 8.06, 14.2], [5.83, 5.23, 14.38], [3.55, 3.4, 14.48], [4.22, 0.54, 14.72], [3.81, 5.44, 14.91], [7.86, 5.44, 14.91], [7.53, 1.31, 15.1], [4.07, 7.49, 15.34], [9.89, 5.66, 15.43], [5.74, 2.83, 15.61], [1.6, 2.79, 15.69], [7.33, 7.13, 16.06], [7.53, 4.15, 16.53], [1.86, 0.57, 16.58], [3.89, 0.02, 16.72], [7.94, 0.02, 16.72], [9.89, 8.51, 16.86], [4.22, 4.92, 16.91], [4.42, 1.94, 17.38], [10.15, 6.28, 17.74], [6.01, 6.24, 17.82], [1.86, 3.41, 18.0], [7.68, 1.58, 18.1], [4.22, 7.77, 18.34], [7.94, 3.63, 18.53], [3.89, 3.63, 18.53], [7.53, 8.53, 18.72], [8.2, 5.68, 18.96], [5.92, 3.84, 19.05], [1.78, 1.03, 19.25], [5.73, 0.97, 19.33], [3.37, 5.34, 19.65], [3.53, 2.42, 20.17], [9.97, 7.79, 20.24], [3.89, 7.25, 20.34], [7.93, 7.25, 20.34], [5.9, 6.68, 20.5], [8.39, 3.06, 20.51], [0.5, 0.12, 20.95], [6.16, 4.4, 21.38], [2.05, 4.36, 21.37], [6.04, 1.7, 21.52], [7.66, 8.86, 21.62], [8.24, 5.79, 21.79], [3.95, 1.82, 22.21], [8.03, 1.78, 22.19], [3.64, 6.74, 22.43], [4.21, 3.87, 22.69], [1.97, 2.02, 22.76], [9.89, 8.39, 22.93], [5.73, 8.17, 22.89], [7.6, 3.44, 23.48], [7.93, 0.36, 23.6], [5.9, 5.7, 23.78], [8.1, 5.5, 23.73], [3.87, 5.42, 23.91], [10.02, 4.94, 23.79], [4.79, 1.2, 23.88], [7.92, 7.43, 24.15], [1.34, 2.8, 25.05], [8.73, 1.51, 48.82], [9.44, 8.4, 48.03], [2.57, 0.65, 48.03], [8.07, 0.0, 47.51], [5.69, 8.27, 46.8], [6.33, 0.78, 46.8], [7.33, 7.54, 46.0], [7.29, 2.15, 45.56], [2.07, 0.87, 45.56], [9.4, 3.02, 44.39], [4.02, 0.0, 44.39], [8.73, 6.91, 43.22], [5.93, 8.17, 43.22], [8.74, 1.51, 42.78], [2.33, 0.76, 41.99], [7.04, 2.26, 41.99], [4.02, 0.0, 41.19], [6.67, 0.63, 40.75], [5.34, 8.41, 40.75], [8.74, 1.51, 39.58], [7.33, 7.54, 39.59], [9.39, 8.41, 38.41], [2.62, 0.63, 38.41], [8.07, 0.01, 37.98], [5.64, 8.29, 37.18], [6.38, 0.76, 37.18], [7.33, 7.53, 36.38], [7.33, 2.14, 35.94], [2.03, 0.88, 35.94], [9.4, 3.02, 34.77], [4.02, 0.0, 34.78], [8.73, 6.91, 33.6], [5.93, 8.17, 33.6], [8.74, 1.51, 33.17], [2.33, 0.76, 32.37], [7.04, 2.26, 32.37], [4.02, 0.0, 31.57], [8.0, 3.65, 31.14], [2.69, 2.39, 31.14], [8.72, 1.52, 29.99], [7.34, 7.53, 29.96], [9.45, 8.39, 28.81], [2.58, 0.69, 28.82], [9.4, 3.02, 28.35], [5.53, 8.34, 27.63], [6.42, 0.75, 27.58], [7.4, 7.76, 27.16], [7.43, 2.12, 26.36], [2.04, 0.89, 26.35], [4.11, 0.07, 25.63], [10.06, 4.52, 48.82], [6.79, 2.38, 48.03], [3.9, 3.67, 48.03], [9.4, 3.01, 47.51], [3.04, 2.24, 46.8], [7.65, 3.79, 46.8], [4.68, 1.51, 46.0], [8.62, 5.17, 45.56], [3.4, 3.88, 45.56], [10.72, 6.03, 44.39], [5.34, 3.02, 44.39], [6.08, 0.88, 43.22], [3.28, 2.14, 43.22], [10.06, 4.53, 42.78], [3.65, 3.77, 41.99], [8.36, 5.28, 41.99], [5.34, 3.01, 41.19], [8.0, 3.65, 40.75], [2.69, 2.39, 40.75], [10.06, 4.53, 39.58], [4.68, 1.51, 39.59], [6.74, 2.39, 38.41], [3.94, 3.65, 38.41], [9.4, 3.02, 37.98], [2.99, 2.26, 37.18], [7.7, 3.77, 37.18], [4.68, 1.51, 36.38], [8.66, 5.15, 35.94], [3.36, 3.89, 35.94], [10.72, 6.03, 34.77], [5.34, 3.02, 34.78], [6.08, 0.88, 33.6], [3.28, 2.14, 33.6], [10.06, 4.53, 33.17], [3.65, 3.77, 32.37], [8.36, 5.28, 32.37], [5.34, 3.01, 31.57], [9.32, 6.66, 31.14], [4.02, 5.4, 31.14], [10.04, 4.51, 29.97], [4.7, 1.51, 29.99], [6.78, 2.4, 28.82], [3.93, 3.64, 28.77], [2.64, 5.99, 28.35], [3.02, 2.29, 27.56], [7.7, 3.75, 27.57], [4.81, 1.74, 26.85], [8.59, 5.1, 26.27], [3.37, 3.87, 26.21], [5.72, 2.89, 25.02], [11.38, 7.54, 48.82], [8.12, 5.39, 48.03], [5.22, 6.68, 48.03], [10.72, 6.03, 47.51], [4.36, 5.26, 46.8], [8.98, 6.81, 46.8], [6.0, 4.52, 46.0], [9.94, 8.18, 45.56], [4.72, 6.9, 45.56], [8.07, 0.01, 44.39], [6.67, 6.03, 44.39], [7.41, 3.89, 43.22], [4.6, 5.15, 43.22], [11.38, 7.54, 42.78], [4.97, 6.78, 41.99], [9.69, 8.29, 41.99], [6.67, 6.03, 41.19], [9.32, 6.66, 40.75], [4.02, 5.4, 40.75], [11.38, 7.54, 39.58], [6.0, 4.52, 39.59], [8.07, 5.4, 38.41], [5.26, 6.66, 38.41], [10.72, 6.03, 37.98], [4.31, 5.28, 37.18], [9.03, 6.78, 37.18], [6.01, 4.52, 36.38], [9.98, 8.17, 35.94], [4.68, 6.91, 35.94], [8.07, 0.01, 34.77], [6.67, 6.03, 34.78], [7.41, 3.89, 33.6], [4.6, 5.15, 33.6], [11.38, 7.54, 33.17], [4.97, 6.78, 32.37], [9.69, 8.29, 32.37], [6.67, 6.03, 31.57], [6.67, 0.63, 31.14], [5.34, 8.41, 31.14], [11.38, 7.51, 29.99], [6.01, 4.52, 29.99], [8.06, 5.39, 28.79], [5.22, 6.64, 28.77], [11.99, 9.04, 28.41], [4.27, 5.26, 27.52], [9.1, 6.76, 27.59], [5.95, 4.38, 26.76], [10.02, 8.17, 26.38], [4.55, 6.95, 26.35], [6.58, 6.25, 25.89]], "relaxed_positions_A": [[6.02, 2.85, 7.18], [5.69, 8.61, 7.32], [3.31, 7.05, 7.51], [4.35, 4.23, 7.62], [11.84, 9.01, 7.77], [3.58, 0.12, 7.87], [7.34, 4.81, 7.82], [7.89, 2.0, 8.16], [5.61, 0.42, 7.54], [5.47, 6.3, 8.28], [9.57, 6.28, 8.47], [3.36, 1.61, 9.07], [7.59, 7.66, 9.15], [9.83, 4.22, 9.52], [3.7, 3.62, 9.45], [7.87, 3.61, 9.48], [5.79, 3.09, 9.69], [3.89, 8.67, 9.74], [4.27, 5.56, 10.18], [5.99, 0.92, 10.52], [1.82, 0.84, 10.68], [9.81, 6.99, 10.76], [7.54, 5.2, 10.87], [8.19, 2.35, 11.13], [7.8, 7.23, 11.27], [3.71, 7.24, 11.29], [3.43, 3.12, 11.52], [4.08, 0.24, 11.73], [5.77, 7.54, 11.75], [9.74, 4.64, 12.02], [5.58, 4.58, 12.05], [11.3, 8.94, 12.43], [3.4, 5.97, 12.91], [5.83, 2.38, 12.96], [7.86, 1.83, 13.1], [3.81, 1.83, 13.1], [1.79, 1.28, 13.24], [8.19, 6.73, 13.29], [8.39, 3.76, 13.76], [6.02, 8.1, 14.12], [9.98, 8.06, 14.2], [5.83, 5.23, 14.38], [3.55, 3.4, 14.48], [4.22, 0.54, 14.72], [3.81, 5.44, 14.91], [7.86, 5.44, 14.91], [7.53, 1.31, 15.1], [4.07, 7.49, 15.34], [9.89, 5.66, 15.43], [5.74, 2.83, 15.61], [1.6, 2.79, 15.69], [7.33, 7.13, 16.06], [7.53, 4.15, 16.53], [1.86, 0.57, 16.58], [3.89, 0.02, 16.72], [7.94, 0.02, 16.72], [9.89, 8.51, 16.86], [4.22, 4.92, 16.91], [4.42, 1.94, 17.38], [10.15, 6.28, 17.74], [6.01, 6.24, 17.82], [1.86, 3.41, 18.0], [7.68, 1.58, 18.1], [4.22, 7.77, 18.34], [7.94, 3.63, 18.53], [3.89, 3.63, 18.53], [7.53, 8.53, 18.72], [8.2, 5.68, 18.96], [5.92, 3.84, 19.05], [1.78, 1.03, 19.24], [5.73, 0.98, 19.33], [3.4, 5.33, 19.67], [3.53, 2.43, 20.19], [9.96, 7.78, 20.25], [3.89, 7.26, 20.34], [7.93, 7.26, 20.33], [5.9, 6.7, 20.53], [8.37, 3.07, 20.53], [0.47, 0.13, 20.96], [6.15, 4.41, 21.37], [2.05, 4.36, 21.36], [6.02, 1.69, 21.55], [7.65, 8.87, 21.62], [8.25, 5.8, 21.81], [3.94, 1.82, 22.22], [8.02, 1.78, 22.19], [3.62, 6.74, 22.43], [4.21, 3.86, 22.7], [1.96, 2.02, 22.79], [9.88, 8.39, 22.94], [5.73, 8.16, 22.88], [7.59, 3.43, 23.53], [7.94, 0.36, 23.63], [5.88, 5.69, 23.81], [8.1, 5.5, 23.73], [3.87, 5.42, 23.9], [10.02, 4.93, 23.82], [4.77, 1.21, 23.92], [7.91, 7.43, 24.19], [1.31, 2.79, 25.04], [8.73, 1.52, 48.84], [9.44, 8.41, 48.06], [2.57, 0.66, 48.06], [8.07, 0.01, 47.53], [5.68, 8.28, 46.82], [6.33, 0.79, 46.82], [7.32, 7.55, 46.02], [7.29, 2.16, 45.59], [2.07, 0.88, 45.59], [9.39, 3.03, 44.41], [4.02, 0.01, 44.41], [8.73, 6.92, 43.24], [5.92, 8.18, 43.24], [8.73, 1.52, 42.81], [2.32, 0.77, 42.01], [7.04, 2.27, 42.01], [4.02, 0.01, 41.21], [6.67, 0.64, 40.78], [5.34, 8.42, 40.77], [8.73, 1.52, 39.6], [7.32, 7.55, 39.61], [9.39, 8.42, 38.44], [2.61, 0.64, 38.44], [8.07, 0.02, 38.0], [5.63, 8.3, 37.2], [6.37, 0.77, 37.2], [7.33, 7.54, 36.4], [7.33, 2.15, 35.97], [2.03, 0.89, 35.97], [9.39, 3.03, 34.79], [4.01, 0.01, 34.81], [8.73, 6.92, 33.63], [5.92, 8.18, 33.63], [8.73, 1.52, 33.19], [2.32, 0.77, 32.39], [7.04, 2.27, 32.39], [4.02, 0.01, 31.6], [7.99, 3.66, 31.16], [2.69, 2.4, 31.16], [8.72, 1.53, 30.01], [7.33, 7.54, 29.97], [9.43, 8.41, 28.85], [2.59, 0.69, 28.86], [9.39, 3.03, 28.39], [5.53, 8.34, 27.67], [6.41, 0.76, 27.62], [7.39, 7.74, 27.18], [7.42, 2.13, 26.41], [2.02, 0.9, 26.4], [4.09, 0.07, 25.65], [10.05, 4.53, 48.84], [6.79, 2.39, 48.06], [3.89, 3.68, 48.06], [9.39, 3.02, 47.53], [3.03, 2.25, 46.82], [7.65, 3.8, 46.82], [4.68, 1.52, 46.02], [8.61, 5.18, 45.59], [3.39, 3.89, 45.59], [10.72, 6.04, 44.41], [5.34, 3.03, 44.41], [6.08, 0.89, 43.24], [3.28, 2.15, 43.24], [10.06, 4.54, 42.81], [3.65, 3.78, 42.01], [8.36, 5.29, 42.01], [5.34, 3.02, 41.21], [7.99, 3.66, 40.78], [2.69, 2.4, 40.77], [10.06, 4.54, 39.6], [4.68, 1.52, 39.61], [6.74, 2.4, 38.44], [3.94, 3.66, 38.44], [9.39, 3.03, 38.0], [2.98, 2.27, 37.2], [7.7, 3.78, 37.2], [4.68, 1.52, 36.4], [8.65, 5.16, 35.97], [3.35, 3.9, 35.97], [10.72, 6.04, 34.79], [5.34, 3.03, 34.81], [6.08, 0.89, 33.63], [3.28, 2.15, 33.63], [10.06, 4.54, 33.19], [3.65, 3.78, 32.39], [8.36, 5.29, 32.39], [5.34, 3.02, 31.6], [9.32, 6.67, 31.16], [4.01, 5.41, 31.16], [10.04, 4.52, 29.99], [4.69, 1.52, 30.01], [6.77, 2.41, 28.87], [3.93, 3.65, 28.82], [2.63, 6.01, 28.4], [3.01, 2.3, 27.61], [7.69, 3.76, 27.62], [4.8, 1.74, 26.88], [8.58, 5.11, 26.32], [3.35, 3.89, 26.29], [5.71, 2.9, 25.04], [11.38, 7.55, 48.84], [8.11, 5.4, 48.06], [5.22, 6.69, 48.06], [10.72, 6.04, 47.53], [4.36, 5.27, 46.82], [8.97, 6.82, 46.82], [6.0, 4.53, 46.02], [9.94, 8.19, 45.59], [4.72, 6.91, 45.59], [8.07, 0.02, 44.41], [6.66, 6.04, 44.41], [7.4, 3.9, 43.24], [4.6, 5.16, 43.24], [11.38, 7.55, 42.81], [4.97, 6.79, 42.01], [9.68, 8.3, 42.01], [6.66, 6.04, 41.21], [9.32, 6.67, 40.78], [4.01, 5.41, 40.77], [11.38, 7.55, 39.6], [6.0, 4.53, 39.61], [8.06, 5.41, 38.44], [5.26, 6.67, 38.44], [10.72, 6.04, 38.0], [4.31, 5.29, 37.2], [9.02, 6.79, 37.2], [6.0, 4.53, 36.4], [9.98, 8.18, 35.97], [4.68, 6.92, 35.97], [8.07, 0.02, 34.79], [6.66, 6.04, 34.81], [7.4, 3.9, 33.63], [4.6, 5.16, 33.63], [11.38, 7.55, 33.19], [4.97, 6.79, 32.39], [9.68, 8.3, 32.39], [6.66, 6.04, 31.6], [6.67, 0.64, 31.16], [5.34, 8.42, 31.16], [11.37, 7.52, 30.02], [6.0, 4.53, 30.0], [8.05, 5.4, 28.83], [5.22, 6.65, 28.82], [11.99, 9.04, 28.45], [4.26, 5.27, 27.57], [9.09, 6.78, 27.63], [5.94, 4.4, 26.82], [10.01, 8.18, 26.43], [4.55, 6.95, 26.41], [6.57, 6.26, 25.89]], "largest_force_eV_per_A": 0.072}, "notes_on_the_results": {"warnings": ["LaScO₃'s bare levels, and so the dipole, are those of its partly filled plane, and may be far from a real surface's. So may the line-up, where the crystals hardly bond.", "Alone, the slab of CaPtO₃ has states deep in its gap, as a face that isn't fully reconstructed does. Its bare levels, the dipole and the work may therefore be far from a real surface's, and so may the line-up where the crystals hardly bond.", "Alone, the slab of CaPtO₃ has rearranged, moving an atom of Ca by 4.1 Å. Its bare levels are that slab's, and the work is measured against it.", "The joined cell is the search's own, and wasn't started again from the lower bare film, so it may not be the lowest. A lower one would have a higher work, and could have another line-up and dipole.", "The comparison with measurements had each search's own bare slabs and joined cell, so it doesn't test a work that is found this way."]}, "run_times": ["structure search with the learned potential PET-MAD and D3 (250 atoms): 1,492 s on 16 vCPUs (AMD EPYC).", "r²SCAN+rVV10 potentials and edges of a bulk crystal in our DFT code, 2 runs (10 to 20 atoms): 5 to 11 s each on 16 vCPUs (AMD EPYC).", "HSE06 band edges of a bulk crystal in our DFT code (20 atoms): 10 s on 60 vCPUs (AMD EPYC).", "HSE06 band edges of a bulk crystal in our DFT code (10 atoms): 6 s on 16 vCPUs (AMD EPYC).", "r²SCAN+rVV10 relaxation of a slab in our DFT code, 7 runs (100 to 250 atoms): 73 to 1,495 s each on 16 vCPUs (AMD EPYC, Intel Xeon).", "r²SCAN+rVV10 single point of a slab in our DFT code, 3 runs (250 atoms): 419 to 696 s each on 60 vCPUs (Intel Xeon).", "r²SCAN+rVV10 single point of a slab in our DFT code, 4 runs (100 to 150 atoms): 126 to 314 s each on 16 vCPUs (AMD EPYC).", "r²SCAN+rVV10 relaxation of the film that starts from the table's slab in our DFT code (150 atoms): 573 s on 16 vCPUs (Intel Xeon).", "r²SCAN+rVV10 single point of the film that starts from the table's slab in our DFT code (150 atoms): 738 s on 16 vCPUs (Intel Xeon).", "HSE06 band edges of LaScO₃, at listed points and over the zone, in our DFT code (20 atoms): 21 s on 16 vCPUs (AMD EPYC).", "HSE06 band edges of CaPtO₃, at listed points and over the zone, in our DFT code (10 atoms): 29 s on 16 vCPUs (Intel Xeon)."]}